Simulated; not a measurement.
{"formula": "LaPd2Al8", "space_group": "C2/m", "property": "Bader charges", "method": {"name": "r²SCAN, with Bader's analysis of the density", "program": "our DFT code", "known_error": "In our tests on over 100 crystals, our DFT code's and VASP's mean charges of an element differed by 0.01 e in the median, and by about 0.3 e at most, in perchlorates, where our DFT code's match a calculation with all the electrons."}, "notes": ["Sites are numbered by element in the order of the structure's list, and are given only where an element's atoms differ by 0.05 e or more.", "A Bader charge is not an oxidation state: in a salt it's usually smaller, and in an alloy it also counts how the atoms share the space.", "Our own script averages the atoms' charges, and gives any maximum of the density on a bond between two like atoms of a non-metal or metalloid to those atoms.", "Electrons between the atoms, as in an electride, count as an atom's unless the density has a maximum there."], "values": {"mean_charges_e": {"La": 1.3, "Pd": -3.33, "Al": 0.67}, "charges_of_unlike_sites_e": {"Al1": 0.81, "Al2": 0.68, "Al3": 1.07, "Al4": 0.13}, "mean_basin_volumes_Å3": {"La": 22.6, "Pd": 31.9, "Al": 13.8}}, "structure": {"cell": {"a": 11.526, "b": 4.433, "c": 9.213, "beta": 123.32}, "sites": [["La", "2a", 0, 0, 0], ["Pd", "4i", 0.1935, 0, 0.7681], ["Al", "4i", 0.0691, 0, 0.417], ["Al", "4i", 0.2946, 0, 0.3685], ["Al", "4i", 0.3394, 0, 0.1039], ["Al", "4i", 0.3761, 0, 0.6994]], "relaxed_in": "r²SCAN", "starting_structure": "a guess, made by putting other elements into another crystal's structure, and relaxing or resizing it with learned potentials"}, "ground_state": {"method": "r²SCAN", "program": "our DFT code", "energy_above_hull_meV_per_atom": 0, "magnetic_order": "none"}, "run_times": {"this_property": ["Our DFT code, r²SCAN single point with Bader charges (11 atoms, 450 k-points): 15 s on 16 vCPUs (AMD EPYC)."]}}